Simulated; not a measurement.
{"series": "Diffusion of Sb in place of Si, with one Si vacancy, along interfaces of TiSi2 (C54)", "what_changes": "the liner or cap", "about": "These values are gathered from the members' own records, and the series may have further members that aren't given here. A pair of members is compared in the methods that have both. The methods disagree on it if two put it in opposite orders, each by more than any stated margin, and it's otherwise too close to tell if one is within that margin. Signs are counted likewise. A percentage is null where the mean size is within the margin. Agreement between methods doesn't show that they're right.", "quantities": [{"quantity": "migration barrier in the easiest direction, in eV", "methods_and_checks": ["r²SCAN forms and saddles in the DFT code, from a learned potential's search, with the other methods as single points on those structures, scaled to their own lattices. They're at 0 K, with one defect in a small periodic cell. Each migration barrier counts from the lowest state in its own cell, so an interface that binds the mover can have a higher one than the crystal and still carry more. A migration barrier leaves out the cost of forming the defect. Antisites weren't sought beside a guest, while one of the host's own defects stands for any small group that was found with that atom less or more. Guests weren't tried inside the liner or cap. This sort missed its lab check, of activation energies along wires' interfaces. Differences between liners or caps were off by 0.39 eV, or 128% of their measured size. Real liners and caps are often amorphous, and ours are crystals."], "members": [{"member": "coherent interface of C54 TiSi2(001) with O-terminated α-quartz SiO2(0001)", "r²SCAN": 2.11, "PBEsol": 2.47, "RPBE": 2.23}, {"member": "coincidence interface of C54 TiSi2(001) with Si-terminated 3C-SiC(111)", "note": "The clean interface already has Ti on a site of the crystal's Si (0.8 Å from the plane) and Si on a site of the crystal's Ti (1.4 Å from the plane). Sites here are named by their atoms in the clean cell. So a guest or vacancy in such an atom's place is really on the other sublattice, and its binding includes that antisite's removal, while the other element in its place restores the crystal's order.", "r²SCAN": 1.91, "PBEsol": 1.95, "RPBE": 1.78}, {"member": "coincidence interface of C54 TiSi2(001) with Ta-terminated WC-type TaN(0001)", "note": "For Sb in place of Si, with one Si vacancy, at the interface: in r²SCAN, the cell without the defect is magnetic, which may be an artefact. For Sb in place of Si, with one Si vacancy, at the interface: the final single point at its highest point along [110] is magnetic, which lowers it by 0.07 eV in r²SCAN, and it wasn't relaxed in that state.", "r²SCAN": 2.47, "PBEsol": 2.5, "RPBE": 2.35}, {"member": "coincidence interface of C54 TiSi2(001) with Ti-terminated TiN(111)", "note": "For Sb in place of Si, with one Si vacancy, at the interface: in r²SCAN and RPBE, the cell without the defect is magnetic, which may be an artefact. For Sb in place of Si, with one Si vacancy, at the interface: the final single point at its lowest form is magnetic, which lowers it by 0.15 eV in r²SCAN, and it wasn't relaxed in that state. For Sb in place of Si, with one Si vacancy, at the interface: the final single point at its highest point along [110] is magnetic, which lowers it by 0.16 eV in r²SCAN, and it wasn't relaxed in that state. At the interface a lone Si vacancy's lowest form has antisites in r²SCAN. Those weren't sought systematically beside the guest, so the pair may be only metastable, and its values don't compare with that vacancy's.", "r²SCAN": 2.23, "PBEsol": 1.9, "RPBE": 1.96}], "agreement": {"margin": 0.05, "all methods": {"on_each_member's_sign": {"agree": 4, "disagree": 0}, "on_each_pair's_order": {"agree": 3, "disagree": 1, "too_close_to_tell": 2}}, "PBEsol against r²SCAN": {"on_each_member's_sign": {"agree": 4, "disagree": 0}, "on_each_pair's_order": {"agree": 3, "disagree": 1, "too_close_to_tell": 2}, "mean_difference": 0.025, "mean_absolute_difference_as_percent_of_the_mean_size": 8.7, "mean_absolute_difference_in_changes_between_members_as_percent_of_their_mean_size": 115.6}, "RPBE against r²SCAN": {"on_each_member's_sign": {"agree": 4, "disagree": 0}, "on_each_pair's_order": {"agree": 5, "disagree": 1}, "mean_difference": -0.1, "mean_absolute_difference_as_percent_of_the_mean_size": 7.3, "mean_absolute_difference_in_changes_between_members_as_percent_of_their_mean_size": 65.6}}}, {"quantity": "segregation energy of the lowest state, in eV (negative where it's bound)", "methods_and_checks": ["r²SCAN forms and saddles in the DFT code, from a learned potential's search, with the other methods as single points on those structures, scaled to their own lattices. They're at 0 K, with one defect in a small periodic cell. Each migration barrier counts from the lowest state in its own cell, so an interface that binds the mover can have a higher one than the crystal and still carry more. A migration barrier leaves out the cost of forming the defect. Antisites weren't sought beside a guest, while one of the host's own defects stands for any small group that was found with that atom less or more. Guests weren't tried inside the liner or cap. This sort missed its lab check, of activation energies along wires' interfaces. Differences between liners or caps were off by 0.39 eV, or 128% of their measured size. Real liners and caps are often amorphous, and ours are crystals. "], "members": [{"member": "coherent interface of C54 TiSi2(001) with O-terminated α-quartz SiO2(0001)", "r²SCAN": -2.71, "PBEsol": -3.01, "RPBE": -2.71}, {"member": "coincidence interface of C54 TiSi2(001) with Si-terminated 3C-SiC(111)", "note": "The clean interface already has Ti on a site of the crystal's Si (0.8 Å from the plane) and Si on a site of the crystal's Ti (1.4 Å from the plane). Sites here are named by their atoms in the clean cell. So a guest or vacancy in such an atom's place is really on the other sublattice, and its binding includes that antisite's removal, while the other element in its place restores the crystal's order.", "r²SCAN": -2.08, "PBEsol": -2.03, "RPBE": -1.89}, {"member": "coincidence interface of C54 TiSi2(001) with Ta-terminated WC-type TaN(0001)", "note": "For Sb in place of Si, with one Si vacancy, at the interface: in r²SCAN, the cell without the defect is magnetic, which may be an artefact. For Sb in place of Si, with one Si vacancy, at the interface: the final single point at its highest point along [110] is magnetic, which lowers it by 0.07 eV in r²SCAN, and it wasn't relaxed in that state.", "r²SCAN": -1.78, "PBEsol": -1.64, "RPBE": -1.62}, {"member": "coincidence interface of C54 TiSi2(001) with Ti-terminated TiN(111)", "note": "For Sb in place of Si, with one Si vacancy, at the interface: in r²SCAN and RPBE, the cell without the defect is magnetic, which may be an artefact. For Sb in place of Si, with one Si vacancy, at the interface: the final single point at its lowest form is magnetic, which lowers it by 0.15 eV in r²SCAN, and it wasn't relaxed in that state. For Sb in place of Si, with one Si vacancy, at the interface: the final single point at its highest point along [110] is magnetic, which lowers it by 0.16 eV in r²SCAN, and it wasn't relaxed in that state. At the interface a lone Si vacancy's lowest form has antisites in r²SCAN. Those weren't sought systematically beside the guest, so the pair may be only metastable, and its values don't compare with that vacancy's.", "r²SCAN": -1.79, "PBEsol": -1.3, "RPBE": -1.47}], "agreement": {"margin": 0.05, "all methods": {"on_each_member's_sign": {"agree": 4, "disagree": 0}, "on_each_pair's_order": {"agree": 5, "disagree": 0, "too_close_to_tell": 1}}, "PBEsol against r²SCAN": {"on_each_member's_sign": {"agree": 4, "disagree": 0}, "on_each_pair's_order": {"agree": 5, "disagree": 0, "too_close_to_tell": 1}, "mean_difference": 0.095, "mean_absolute_difference_as_percent_of_the_mean_size": 11.7, "mean_absolute_difference_in_changes_between_members_as_percent_of_their_mean_size": 79.9}, "RPBE against r²SCAN": {"on_each_member's_sign": {"agree": 4, "disagree": 0}, "on_each_pair's_order": {"agree": 5, "disagree": 0, "too_close_to_tell": 1}, "mean_difference": 0.168, "mean_absolute_difference_as_percent_of_the_mean_size": 8.0, "mean_absolute_difference_in_changes_between_members_as_percent_of_their_mean_size": 32.1}}}, {"quantity": "migration barrier in the easiest direction less the perfect crystal's, in eV", "methods_and_checks": ["r²SCAN forms and saddles in the DFT code, from a learned potential's search, with the other methods as single points on those structures, scaled to their own lattices. They're at 0 K, with one defect in a small periodic cell. Each migration barrier counts from the lowest state in its own cell, so an interface that binds the mover can have a higher one than the crystal and still carry more. A migration barrier leaves out the cost of forming the defect. Antisites weren't sought beside a guest, while one of the host's own defects stands for any small group that was found with that atom less or more. Guests weren't tried inside the liner or cap. This sort missed its lab check, of activation energies along wires' interfaces. Differences between liners or caps were off by 0.39 eV, or 128% of their measured size. Real liners and caps are often amorphous, and ours are crystals."], "members": [{"member": "coherent interface of C54 TiSi2(001) with O-terminated α-quartz SiO2(0001)", "r²SCAN": 1.22, "PBEsol": 1.46, "RPBE": 1.33}, {"member": "coincidence interface of C54 TiSi2(001) with Si-terminated 3C-SiC(111)", "note": "The clean interface already has Ti on a site of the crystal's Si (0.8 Å from the plane) and Si on a site of the crystal's Ti (1.4 Å from the plane). Sites here are named by their atoms in the clean cell. So a guest or vacancy in such an atom's place is really on the other sublattice, and its binding includes that antisite's removal, while the other element in its place restores the crystal's order.", "r²SCAN": 1.02, "PBEsol": 0.94, "RPBE": 0.87}, {"member": "coincidence interface of C54 TiSi2(001) with Ta-terminated WC-type TaN(0001)", "note": "For Sb in place of Si, with one Si vacancy, at the interface: in r²SCAN, the cell without the defect is magnetic, which may be an artefact. For Sb in place of Si, with one Si vacancy, at the interface: the final single point at its highest point along [110] is magnetic, which lowers it by 0.07 eV in r²SCAN, and it wasn't relaxed in that state.", "r²SCAN": 1.58, "PBEsol": 1.49, "RPBE": 1.45}, {"member": "coincidence interface of C54 TiSi2(001) with Ti-terminated TiN(111)", "note": "For Sb in place of Si, with one Si vacancy, at the interface: in r²SCAN and RPBE, the cell without the defect is magnetic, which may be an artefact. For Sb in place of Si, with one Si vacancy, at the interface: the final single point at its lowest form is magnetic, which lowers it by 0.15 eV in r²SCAN, and it wasn't relaxed in that state. For Sb in place of Si, with one Si vacancy, at the interface: the final single point at its highest point along [110] is magnetic, which lowers it by 0.16 eV in r²SCAN, and it wasn't relaxed in that state. At the interface a lone Si vacancy's lowest form has antisites in r²SCAN. Those weren't sought systematically beside the guest, so the pair may be only metastable, and its values don't compare with that vacancy's.", "r²SCAN": 1.34, "PBEsol": 0.9, "RPBE": 1.05}], "agreement": {"margin": 0.05, "all methods": {"on_each_member's_sign": {"agree": 4, "disagree": 0}, "on_each_pair's_order": {"agree": 3, "disagree": 1, "too_close_to_tell": 2}}, "PBEsol against r²SCAN": {"on_each_member's_sign": {"agree": 4, "disagree": 0}, "on_each_pair's_order": {"agree": 3, "disagree": 1, "too_close_to_tell": 2}, "mean_difference": -0.0925, "mean_absolute_difference_as_percent_of_the_mean_size": 16.5, "mean_absolute_difference_in_changes_between_members_as_percent_of_their_mean_size": 113.9}, "RPBE against r²SCAN": {"on_each_member's_sign": {"agree": 4, "disagree": 0}, "on_each_pair's_order": {"agree": 5, "disagree": 1}, "mean_difference": -0.115, "mean_absolute_difference_as_percent_of_the_mean_size": 13.2, "mean_absolute_difference_in_changes_between_members_as_percent_of_their_mean_size": 67.8}}}, {"quantity": "activation energy of that mover's dilute flux in the easiest direction less the perfect crystal's, in eV (with the segregation energy counted)", "methods_and_checks": ["r²SCAN forms and saddles in the DFT code, from a learned potential's search, with the other methods as single points on those structures, scaled to their own lattices. They're at 0 K, with one defect in a small periodic cell. Each migration barrier counts from the lowest state in its own cell, so an interface that binds the mover can have a higher one than the crystal and still carry more. A migration barrier leaves out the cost of forming the defect. Antisites weren't sought beside a guest, while one of the host's own defects stands for any small group that was found with that atom less or more. Guests weren't tried inside the liner or cap. This sort missed its lab check, of activation energies along wires' interfaces. Differences between liners or caps were off by 0.39 eV, or 128% of their measured size. Real liners and caps are often amorphous, and ours are crystals. "], "members": [{"member": "coherent interface of C54 TiSi2(001) with O-terminated α-quartz SiO2(0001)", "r²SCAN": -1.49, "PBEsol": -1.55, "RPBE": -1.38}, {"member": "coincidence interface of C54 TiSi2(001) with Si-terminated 3C-SiC(111)", "note": "The clean interface already has Ti on a site of the crystal's Si (0.8 Å from the plane) and Si on a site of the crystal's Ti (1.4 Å from the plane). Sites here are named by their atoms in the clean cell. So a guest or vacancy in such an atom's place is really on the other sublattice, and its binding includes that antisite's removal, while the other element in its place restores the crystal's order.", "r²SCAN": -1.06, "PBEsol": -1.09, "RPBE": -1.02}, {"member": "coincidence interface of C54 TiSi2(001) with Ta-terminated WC-type TaN(0001)", "note": "For Sb in place of Si, with one Si vacancy, at the interface: in r²SCAN, the cell without the defect is magnetic, which may be an artefact. For Sb in place of Si, with one Si vacancy, at the interface: the final single point at its highest point along [110] is magnetic, which lowers it by 0.07 eV in r²SCAN, and it wasn't relaxed in that state.", "r²SCAN": -0.21, "PBEsol": -0.16, "RPBE": -0.17}, {"member": "coincidence interface of C54 TiSi2(001) with Ti-terminated TiN(111)", "note": "For Sb in place of Si, with one Si vacancy, at the interface: in r²SCAN and RPBE, the cell without the defect is magnetic, which may be an artefact. For Sb in place of Si, with one Si vacancy, at the interface: the final single point at its lowest form is magnetic, which lowers it by 0.15 eV in r²SCAN, and it wasn't relaxed in that state. For Sb in place of Si, with one Si vacancy, at the interface: the final single point at its highest point along [110] is magnetic, which lowers it by 0.16 eV in r²SCAN, and it wasn't relaxed in that state. At the interface a lone Si vacancy's lowest form has antisites in r²SCAN. Those weren't sought systematically beside the guest, so the pair may be only metastable, and its values don't compare with that vacancy's.", "r²SCAN": -0.45, "PBEsol": -0.4, "RPBE": -0.41}], "agreement": {"margin": 0.05, "all methods": {"on_each_member's_sign": {"agree": 4, "disagree": 0}, "on_each_pair's_order": {"agree": 6, "disagree": 0}}, "PBEsol against r²SCAN": {"on_each_member's_sign": {"agree": 4, "disagree": 0}, "on_each_pair's_order": {"agree": 6, "disagree": 0}, "mean_difference": 0.0025, "mean_absolute_difference_as_percent_of_the_mean_size": 5.9, "mean_absolute_difference_in_changes_between_members_as_percent_of_their_mean_size": 9.2}, "RPBE against r²SCAN": {"on_each_member's_sign": {"agree": 4, "disagree": 0}, "on_each_pair's_order": {"agree": 6, "disagree": 0}, "mean_difference": 0.0575, "mean_absolute_difference_as_percent_of_the_mean_size": 7.2, "mean_absolute_difference_in_changes_between_members_as_percent_of_their_mean_size": 4.7}}}]}